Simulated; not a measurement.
{"title": "Electromigration barriers: the Al interstitial in Ni5Al3", "crystal": {"formula": "Ni5Al3", "structure": "space group Cmmm", "space group": "Cmmm (65)", "r²SCAN conventional cell's edges in Å, and its angles": [6.577, 7.402, 3.728, 90.0, 90.0, 90.0]}, "method": "Plane-wave PAW DFT in our DFT code, in a periodic cell of 128 sites, at the perfect crystal's lattice at 0 K, with no spin–orbit coupling or zero-point energy. The learned potential PET-MAD proposed the starting structures, and gives none of the values. Structures and vibrations are r²SCAN's, without spin, with 0.25 eV of Gaussian smearing and k-points about 0.25 Å⁻¹ apart. Energies are single points on an interpolated mesh that is three times as fine, extrapolated from 0.15 eV of smearing to none, each with a search for lower electronic and magnetic states at 0.32 Å⁻¹. PBEsol and RPBE take those structures, scaled to their own volumes of the crystal. The smooth cutoff's middle is 480 eV in r²SCAN and 360 eV in the others. Each energy is corrected to zero pressure, by r²SCAN's stress and bulk modulus. The vibrations of form 2, the saddle of hop 5 and the saddle of hop 6 were run separately, in 40 minutes on an H100, and aren't among its listed runs.", "lab_check": "This method missed its lab check. The main method differed from the measured values of 12 energies of vacancies' formation and migration by 12% on average; 5 elements' activation energies of self-diffusion by 3% on average; 5 elements' diffusion coefficients at high temperatures by a factor of 6.9 on average (all too low); 7 tracers' activation energies in compounds by 27% on average (5 too high); and 4 tracers' diffusion coefficients in compounds by a factor of 110 on average (all too low). Those are in Al, Co, Cu, Mo, MoSi2, Ni2Si, Ni3Al, NiAl, TiAl and W, and we found no firm value for Ru, Rh or Ir. Only the compounds' tracers were outside our limits. Compounds were taken as exactly stoichiometric, though a slight excess of one element can move their energies by more than these misses.", "our_tests": "In r²SCAN, in five or six crystals of high symmetry, cells of over twice the size moved 24 single defects' formation energies by 2% on average (0.13 eV at most), and 10 vacancies' barriers by 2% (0.08 eV). One of those cells' 9 searches for an interstitial missed its lowest form, by 0.2 eV. Denser k-points moved such energies by under 1% on average, and prefactors by up to threefold. A second search, on another potential, repeated 20 of 20 defects' barriers, and VASP's single points differed on 13 by under 1% on average (0.04 eV at most). A search can still miss a lower form or route. ", "about": "As this defect travels it carries 1 Al atom with it. A migration barrier is the highest saddle of the lowest route found on which the defect advances without end, over the lowest form that has the same atoms, which needn't lie on that route. How much it carries depends on its number too, so the activation energy adds its formation energy, with atoms taken from or given to the bulk. That is an effective energy at 300 °C, with the chemical potentials that the bulk's single defects set at the exact composition. Rates are from classical harmonic transition-state theory, with the forms in equilibrium with each other, and are poor for barriers under about 0.15 eV. All methods use r²SCAN's vibrations of all the free atoms, in which any mode under 1.0 THz counts as that, but for a saddle's unstable one. Diffusion is that of a walk on the listed hops. A hop with no prefactor of its own takes that of r²SCAN's limiting one, and a form with no vibrations of its own takes the entropy of r²SCAN's lowest. The walk's count of parallel paths can be threefold off. The temperatures stand for a working chip, an accelerated test and the hottest step in making its wiring, at zero pressure. The current's force isn't calculated here. Lengths are in Å, volumes in Å³, charges in e and moments in μB. Bader charges are rough, and are left out where the program found their basins unstable. In r²SCAN the Al interstitial rests at 0 K as Al on Ni's site and Ni interstitial, which is 0.48 eV lower, and its barrier counts from there.", "search": {"about": "The potential tried the extra atom's hops, alone and in exchange with a neighbour. The defect could have at most two further misplaced atoms or empty sites, within about 5 Å. It sought no saddle over 7 eV. r²SCAN screened the likely hops by single points, and refined the lowest routes by climbing-image elastic bands.", "on the potential": {"forms": 32, "elastic bands": 726}, "in r²SCAN": {"single points": 39, "relaxations": 9, "elastic bands": 11}}, "effective formation energy of its lowest form, eV": {"r²SCAN": 4.07, "PBEsol": 3.94, "RPBE": 3.6, "spread": "0.47 eV, or 12% of their mean size"}, "binding energy of form 1 against its parts far apart (Al on Ni's site and Ni interstitial), in eV, positive if bound": {"r²SCAN": 0.15, "PBEsol": 0.19, "RPBE": 0.16}, "supercell": [[-6.5772, 7.4016, -7.4559], [-6.5772, -7.4016, 7.4559], [6.5772, 7.4016, 7.4559]], "perfect crystal, in r²SCAN": {"Al": {"mean Bader charge": 2.01, "mean Bader volume": 5.2}, "Ni": {"mean Bader charge": -1.2, "mean Bader volume": 15.06}}, "forms, with energies over each method's lowest": [{"form": 1, "energy, eV": {"r²SCAN": 0.0, "PBEsol": 0.0, "RPBE": 0.0}, "in r²SCAN": {"parts": [{"part": "Al on Ni's site", "site's multiplicity and symmetry": "2, mmm", "neighbours": {"Ni": "2 at 2.48, 2 at 2.51, 1 at 2.59, 1 at 2.62, 2 at 2.64, 1 at 2.71", "Al": "2 at 2.66, 2 at 2.68, 1 at 3.07"}}, {"part": "Ni interstitial", "neighbours": {"Ni": "1 at 2.07, 2 at 2.25, 1 at 2.63, 1 at 2.68", "Al": "1 at 2.18, 1 at 2.20, 1 at 2.50, 1 at 2.51, 1 at 2.64"}}], "dumbbell": "Ni and Ni share Ni's site, 2.07 Å apart along about ⟨010⟩.", "the parts' distances from each other, from an antisite's lattice site": [2.77], "other atoms far off any site, with that distance": [["Ni", 1.03]], "structure": {"elements, in order": "Al49Ni80", "positions": [[-3.4061, 0.0, 0.0727], [3.5553, 5.1392, 9.3165], [-3.0215, 2.2622, 1.8605], [-3.4094, 0.0002, 3.6548], [-3.2737, -2.0615, 5.6058], [-3.2736, 2.0616, 5.6059], [-6.6071, -3.7708, 3.7713], [0.0009, 1.6107, 13.05], [-6.5906, -1.6405, 5.593], [0.0158, 3.6946, -0.0204], [-0.0076, 1.6343, 1.8584], [0.0369, 5.794, 1.8512], [0.0111, 3.6742, 3.7174], [-0.002, 1.6127, 5.5896], [-0.0139, 5.687, 5.496], [-0.0367, 3.6338, 7.4556], [0.0135, 1.6203, 9.3362], [-6.8612, -1.8419, 1.9788], [-3.292, 0.0001, 7.4419], [-3.3266, -2.04, 9.3128], [-3.3264, 2.0402, 9.3129], [3.2786, 7.4016, 3.7384], [3.2723, 5.3454, 5.5931], [-3.305, 2.0561, -1.8628], [-6.566, 3.7274, -3.7385], [-0.014, 9.1162, 5.496], [-6.5792, 5.7888, -1.8664], [-6.6142, 3.7679, -0.0003], [-6.8617, 1.8421, 1.9786], [-6.5637, 5.7813, 1.8803], [-9.8425, -0.0001, -0.0037], [-3.2697, 5.3351, 9.3117], [-9.8468, 2.0665, 1.8558], [-3.3053, 7.4017, -3.7195], [-3.3108, 5.353, -1.8454], [-3.3108, 9.4502, -1.8455], [-3.2901, 7.4016, 0.0073], [-3.3023, 5.3233, 1.8584], [-3.3024, 9.48, 1.8584], [-3.2798, 7.4016, 3.7253], [-3.2609, 5.3611, 5.6035], [-9.8382, 2.0404, -1.8525], [-6.6068, 3.7709, 3.7711], [-6.5907, 1.6407, 5.5931], [-6.5763, 5.7909, 5.5941], [0.0157, 11.1087, -0.0203], [0.0369, 9.0093, 1.8512], [-6.5848, 5.7673, -5.5974], [-6.4791, 0.0, 0.0948], [-5.0252, 1.997, -0.1614], [1.5522, 5.4047, 7.2946], [-4.8174, -1.0327, 1.8713], [-1.8296, 0.0, 1.8612], [-6.512, 0.0001, 3.6673], [-4.9496, 2.0044, 3.8951], [-4.9499, -2.0043, 3.8949], [-4.7653, 0.0001, 5.5959], [-1.8489, 0.0, 5.5468], [-3.3045, 3.6916, -3.7268], [-8.2824, -1.8585, 3.8061], [-1.6742, 1.8227, 11.1992], [-8.0799, -3.711, 5.6089], [-5.0771, -3.76, 5.6295], [-3.2813, 3.724, -0.027], [-1.6338, 5.5658, -0.006], [-1.6217, 1.8442, -0.0299], [-1.3702, 3.8095, 1.8495], [1.4735, 3.6889, 1.8523], [-3.2559, 3.7348, 3.759], [-1.6394, 5.5696, 3.7056], [-1.6297, 1.8354, 3.7504], [-1.4737, 3.6838, 5.5825], [1.4655, 3.6451, 5.558], [-3.276, 3.7035, 7.4592], [-1.5874, 5.5521, 7.4253], [-1.6589, 1.82, 7.4575], [-1.5195, 3.5953, 9.3351], [1.4728, 3.7555, 9.3312], [0.012, 7.4016, -0.0143], [-4.9283, 1.8574, 7.4375], [-4.9283, -1.8572, 7.4374], [-4.7415, 0.0001, 9.3103], [-1.8282, 0.0, 9.323], [0.0141, 7.4016, 3.7126], [1.6533, 9.2554, 3.7187], [1.6533, 5.5477, 3.7187], [1.7707, 7.4016, 5.5787], [4.7162, 7.4016, 5.6409], [-3.256, -3.7348, 3.759], [-1.6297, -1.8355, 3.7504], [-1.6394, 9.2336, 3.7056], [-8.051, 3.7178, -1.8736], [-5.1117, 3.7565, -1.8978], [-3.2759, -3.7034, 7.4592], [-1.659, -1.8198, 7.4575], [-8.1649, 1.8494, -0.0308], [-8.0969, 3.8066, 1.8793], [-5.1044, 3.6462, 1.875], [0.0055, 0.0, 0.0044], [-4.9256, -5.5674, 7.4645], [-4.9257, 5.5674, 7.4645], [-11.329, 0.0, 1.8541], [-8.401, 0.0, 1.8826], [0.0103, 0.0, 3.7178], [1.6546, 1.8366, 3.7107], [-4.9225, 5.565, -3.7451], [-4.7658, 7.4016, -1.8539], [-1.8139, 7.4016, -1.8564], [-0.007, 0.0, 7.4594], [1.638, 1.8436, 7.4655], [-4.9392, 5.558, 0.0096], [-4.7523, 7.4016, 1.8706], [-1.8116, 7.4017, 1.8549], [-0.0057, 0.0, 11.1942], [1.6604, 1.8427, 11.1943], [-4.9167, 5.5589, 3.7385], [-4.7467, 7.4016, 5.5966], [-1.7609, 7.4015, 5.577], [3.2726, 3.7101, 3.729], [-1.6742, -1.8227, 11.1992], [-8.2824, 1.8586, 3.8062], [-8.0797, 3.711, 5.6088], [-5.0772, 3.7601, 5.6296], [3.296, 3.6777, 7.4289], [4.9554, 5.5574, 7.4261], [-1.6338, 9.2374, -0.006], [-1.3703, 10.9939, 1.8496], [1.4735, 11.1143, 1.8522], [-4.8177, 1.0338, 1.8714]]}}}, {"form": 2, "energy, eV": {"r²SCAN": 0.04, "PBEsol": 0.03, "RPBE": 0.03}, "in r²SCAN": {"parts": [{"part": "Al on Ni's site", "site's multiplicity and symmetry": "2, mmm"}, {"part": "Ni interstitial", "neighbours": {"Ni": "1 at 2.07, 2 at 2.25, 1 at 2.61, 1 at 2.64", "Al": "2 at 2.19, 2 at 2.54, 1 at 2.57"}}], "dumbbell": "Ni and Ni share Ni's site, 2.07 Å apart along about ⟨001⟩.", "the parts' distances from each other, from an antisite's lattice site": [2.65], "other atoms far off any site, with that distance": [["Ni", 1.04]], "its vibrations' entropy over form 1's, with thermal expansion, in k": 0.1, "its share of these defects at 300 °C": 0.34}}, {"form": 3, "energy, eV": {"r²SCAN": 0.46, "PBEsol": 0.42, "RPBE": 0.44}, "in r²SCAN": {"parts": [{"part": "Al on Ni's site", "site's multiplicity and symmetry": "2, mmm"}, {"part": "Ni interstitial", "neighbours": {"Ni": "1 at 2.05, 1 at 2.22, 2 at 2.24, 1 at 2.63", "Al": "1 at 2.15, 2 at 2.59, 2 at 2.64"}}], "dumbbell": "Ni and Ni share Ni's site, 2.05 Å apart along about ⟨001⟩.", "the parts' distances from each other, from an antisite's lattice site": [3.41], "other atoms far off any site, with that distance": [["Ni", 1.02]]}}, {"form": 4, "energy, eV": {"r²SCAN": 0.48, "PBEsol": 0.43, "RPBE": 0.45}, "in r²SCAN": {"parts": [{"part": "Al interstitial", "neighbours": {"Ni": "1 at 2.03, 2 at 2.16, 2 at 2.20", "Al": "1 at 2.47"}}], "dumbbell": "Al and Ni share Ni's site, 2.03 Å apart along about ⟨100⟩.", "other atoms far off any site, with that distance": [["Ni", 0.96]]}}, {"form": 5, "energy, eV": {"r²SCAN": 0.53, "PBEsol": 0.5, "RPBE": 0.54}, "in r²SCAN": {"parts": [{"part": "Al on Ni's site", "site's multiplicity and symmetry": "2, mmm"}, {"part": "Ni interstitial", "neighbours": {"Ni": "1 at 2.01, 2 at 2.21, 2 at 2.25", "Al": "1 at 2.37, 4 at 2.58"}}], "dumbbell": "Ni and Ni share Ni's site, 2.01 Å apart along about ⟨100⟩.", "the parts' distances from each other, from an antisite's lattice site": [3.89], "other atoms far off any site, with that distance": [["Ni", 1.0]]}}, {"form": 6, "energy, eV": {"r²SCAN": 1.1, "PBEsol": 1.05, "RPBE": 0.92}, "in r²SCAN": {"parts": [{"part": "Al interstitial", "neighbours": {"Ni": "1 at 2.08, 2 at 2.24, 2 at 2.48, 1 at 2.57", "Al": "1 at 2.31, 1 at 2.41, 2 at 2.69"}}], "dumbbell": "Al and Ni share Ni's site, 2.08 Å apart.", "other atoms far off any site, with that distance": [["Ni", 1.04], ["Al", 0.64]]}}, {"form": 7, "energy, eV": {"r²SCAN": 1.19, "PBEsol": 1.19, "RPBE": 1.04}, "in r²SCAN": {"parts": [{"part": "Al on Ni's site", "site's multiplicity and symmetry": "4, 2mm"}, {"part": "Ni interstitial", "neighbours": {"Al": "1 at 2.08, 1 at 2.22, 1 at 2.26, 1 at 2.44", "Ni": "1 at 2.16, 1 at 2.20, 1 at 2.51, 2 at 2.56"}}], "dumbbell": "Ni and Al share Al's site, 2.08 Å apart.", "the parts' distances from each other, from an antisite's lattice site": [2.54], "other atoms far off any site, with that distance": [["Al", 0.93]]}}, {"form": 8, "energy, eV": {"r²SCAN": 1.26, "PBEsol": 1.19, "RPBE": 1.05}, "in r²SCAN": {"parts": [{"part": "Al interstitial", "neighbours": {"Ni": "1 at 2.08, 2 at 2.23, 2 at 2.53, 1 at 2.58", "Al": "2 at 2.35, 2 at 2.62"}}], "dumbbell": "Al and Ni share Ni's site, 2.08 Å apart along about ⟨001⟩.", "other atoms far off any site, with that distance": [["Ni", 1.06]]}}, {"form": 9, "energy, eV": {"r²SCAN": 1.29, "PBEsol": 1.2, "RPBE": 1.14}, "in r²SCAN": {"parts": [{"part": "Al on Ni's site", "site's multiplicity and symmetry": "4, 2mm"}, {"part": "Ni on Al's site", "site's multiplicity and symmetry": "2, mmm"}, {"part": "Al interstitial", "neighbours": {"Ni": "2 at 2.11, 1 at 2.13, 2 at 2.17, 1 at 2.27"}}], "the parts' distances from each other, from an antisite's lattice site": [2.38, 3.77, 1.63]}}], "hops, with energies likewise": [{"hop": 1, "from form": 4, "to form": 3, "moves": ["Ni goes 1.13 Å along about ⟨10-2⟩", "Ni goes 0.88 Å, from Ni's site to off the sites", "Al goes 0.79 Å, from off the sites to Ni's site"], "saddle, eV": {"r²SCAN": 0.73, "PBEsol": 0.66, "RPBE": 0.66}}, {"hop": 2, "from form": 5, "to form": 3, "moves": ["Ni goes 1.18 Å along about ⟨102⟩", "Ni goes 0.89 Å, from Ni's site to off the sites"], "saddle, eV": {"r²SCAN": 0.76, "PBEsol": 0.72, "RPBE": 0.73}}, {"hop": 3, "from form": 4, "to form": 4, "moves": ["Al goes 1.96 Å along about ⟨100⟩, from off the sites to Al's site", "Al goes 1.96 Å along about ⟨100⟩, from Al's site to off the sites"], "saddle, eV": {"r²SCAN": 1.08, "PBEsol": 0.91, "RPBE": 0.89}, "r²SCAN Vineyard prefactor from form 1, THz": 61.0}, {"hop": 4, "from form": 6, "to form": 6, "moves": ["Al goes 1.25 Å, from Al's site to off the sites", "Al goes 1.25 Å, from off the sites to Al's site", "Ni goes 0.98 Å along about ⟨010⟩, from Ni's site to off the sites", "Ni goes 0.98 Å along about ⟨010⟩, from off the sites to Ni's site"], "saddle, eV": {"r²SCAN": 1.46, "PBEsol": 1.37, "RPBE": 1.21}}, {"hop": 5, "from form": 4, "to form": 9, "moves": ["Al goes 1.8 Å, from off the sites to Ni's site", "Ni goes 1.75 Å, from Ni's site to Al's site", "Al goes 1.5 Å along about ⟨201⟩, from Al's site to off the sites"], "saddle, eV": {"r²SCAN": 1.45, "PBEsol": 1.32, "RPBE": 1.25}, "r²SCAN Vineyard prefactor from form 1, THz": 41.0}, {"hop": 6, "from form": 6, "to form": 8, "moves": ["Al goes 1.2 Å along about ⟨012⟩", "Ni goes 0.93 Å, from Ni's site to off the sites", "Ni goes 0.89 Å, from off the sites to Ni's site"], "saddle, eV": {"r²SCAN": 1.48, "PBEsol": 1.39, "RPBE": 1.23}, "r²SCAN Vineyard prefactor from form 1, THz": 14.0}, {"hop": 7, "from form": 6, "to form": 7, "moves": ["Ni goes 2.2 Å", "Al goes 1.09 Å, from off the sites to Ni's site"], "saddle, eV": {"r²SCAN": 1.52, "PBEsol": 1.52, "RPBE": 1.34}, "r²SCAN Vineyard prefactor from form 1, THz": 43.0}, {"hop": 8, "from form": 9, "to form": 7, "moves": ["Al goes 1.7 Å along about ⟨211⟩", "Ni goes 1.21 Å, from Al's site to off the sites"], "saddle, eV": {"r²SCAN": 1.51, "PBEsol": 1.45, "RPBE": 1.32}, "r²SCAN Vineyard prefactor from form 1, THz": 100.0}], "directions": {"along a": {"the hops in one period of r²SCAN's route, each in some orientation and sense": [3, 1, 2, 2, 1], "limiting hop": {"r²SCAN": 3, "PBEsol": 3, "RPBE": 3}, "migration barrier, eV": {"r²SCAN": 1.08, "PBEsol": 0.91, "RPBE": 0.89, "spread": "0.19 eV, or 20% of their mean size"}, "form 1 isn't on this route, whose barrier from its own lowest form is, in eV": {"r²SCAN": 0.61, "PBEsol": 0.49, "RPBE": 0.45}, "each method's limiting saddle over the plain Al interstitial, eV": {"r²SCAN": 0.6, "PBEsol": 0.48, "RPBE": 0.43}, "activation energy, with its formation, eV": {"r²SCAN": 5.15, "PBEsol": 4.86, "RPBE": 4.49, "spread": "0.66 eV, or 14% of their mean size"}, "r²SCAN migration volume": 2.2, "rates": {"r²SCAN unstable mode, i THz": 2.3, "r²SCAN Vineyard prefactor from form 1, in the fixed cell, THz": 61.0, "prefactor with thermal expansion, as used, THz": 180.0, "log10 of the passages over one such saddle each way, per second, over the number of defects in the lowest form": {"100 °C": {"r²SCAN": -0.3, "PBEsol": 1.9, "RPBE": 2.3, "spread": 2.6}, "300 °C": {"r²SCAN": 4.8, "PBEsol": 6.2, "RPBE": 6.5, "spread": 1.7}, "400 °C": {"r²SCAN": 6.2, "PBEsol": 7.4, "RPBE": 7.6, "spread": 1.4}}}, "log10 of the defect's own diffusion coefficient at 300 °C, in cm²/s": {"r²SCAN": -10.4, "PBEsol": -9.0, "RPBE": -8.7}, "limiting saddle, in r²SCAN": {"moving atoms": [{"element": "Al", "off the straight line": 0.34, "neighbours": {"Ni": "1 at 2.12, 2 at 2.21, 1 at 2.26, 1 at 2.28", "Al": "1 at 2.38"}}, {"element": "Al", "off the straight line": 0.34, "neighbours": {"Ni": "1 at 2.12, 2 at 2.21, 1 at 2.26, 1 at 2.28", "Al": "1 at 2.38"}}], "structure": {"elements, in order": "Al49Ni80", "positions": [[-3.2886, 0.0, 0.0], [3.2884, 5.3435, 9.318], [-3.2887, 2.0581, 1.8621], [-3.2717, 0.0, 3.7332], [-3.2842, -2.0551, 5.5877], [-3.2843, 2.0551, 5.5877], [-6.5772, -3.7008, 3.728], [-0.0027, 1.6316, 13.0319], [-6.5713, -1.6395, 5.5833], [-0.0678, 3.7648, -0.0095], [0.0093, 1.6461, 1.868], [0.0174, 5.7589, 1.852], [-0.0001, 3.7008, 3.728], [-0.0174, 1.6427, 5.604], [-0.0096, 5.7555, 5.588], [0.0678, 3.6368, 7.4654], [-0.006, 1.6395, 9.3285], [-6.5743, -1.6317, 1.8799], [-3.2886, 0.0, 7.4559], [-3.293, -2.0551, 9.3241], [-3.2929, 2.055, 9.3241], [3.2717, 7.4016, 3.7227], [3.2888, 5.3435, 5.5938], [-3.2885, 2.058, -1.8621], [-6.5771, 3.7008, -3.728], [-0.0093, 9.0477, 5.5879], [-6.5947, 5.7589, -1.8519], [-6.5095, 3.7647, 0.0095], [-6.5745, 1.6316, 1.8799], [-6.5831, 5.762, 1.8726], [-8.7228, -0.0003, -0.3369], [-3.3193, 5.3465, 9.3115], [-9.8964, 2.0551, 1.8556], [-3.1449, 7.4016, -3.5963], [-3.2761, 5.3226, -1.8468], [-3.2763, 9.4806, -1.8468], [-3.2886, 7.4016, 0.0], [-3.3011, 5.3226, 1.8468], [-3.301, 9.4805, 1.8468], [-3.4323, 7.4016, 3.5963], [-3.2578, 5.3464, 5.6003], [-9.8352, 2.0551, -1.8555], [-6.5772, 3.7008, 3.7279], [-6.5712, 1.6395, 5.5833], [-6.58, 5.7699, 5.576], [-0.0677, 11.0384, -0.0095], [0.0174, 9.0443, 1.8519], [-6.5677, 5.7555, -5.5879], [2.1456, 0.0001, 0.337], [-6.474, 0.0, 0.0137], [-4.9328, 1.8567, 0.0033], [1.6444, 5.5449, 7.4591], [-4.7443, 0.0001, 1.8788], [-1.8213, 0.0, 1.8639], [-6.5988, 0.0, 3.727], [-4.9318, 1.8321, 3.7185], [-4.9318, -1.8321, 3.7185], [-4.762, 0.0, 5.5865], [-1.8367, 0.0, 5.6149], [-3.284, 3.6942, -3.7322], [-8.2148, -1.88, 3.7315], [-1.6454, 1.8321, 11.1933], [-8.0612, -3.7063, 5.5774], [-5.1043, -3.6546, 5.5638], [-3.2886, 3.6944, 0.0], [-1.6567, 5.5688, 0.011], [-1.6444, 1.8567, -0.0033], [-1.4828, 3.6844, 1.8614], [1.4651, 3.7212, 1.8623], [-3.2931, 3.6943, 3.7322], [-1.635, 5.4971, 3.6455], [-1.6546, 1.8589, 3.7257], [-1.4651, 3.6803, 5.5937], [1.4827, 3.7174, 5.5946], [-3.2886, 3.6749, 7.4559], [-1.543, 5.3166, 7.5229], [-1.6457, 1.8458, 7.4652], [-1.4729, 3.6545, 9.3482], [1.484, 3.7063, 9.3344], [0.0164, 7.4016, 0.0055], [-4.9315, 1.8457, 7.4466], [-4.9315, -1.8458, 7.4466], [-4.7405, 0.0, 9.2969], [-1.8152, 0.0, 9.3253], [0.1049, 7.4016, 3.6526], [1.6546, 9.2604, 3.7303], [1.6546, 5.5427, 3.7303], [1.8213, 7.4015, 5.592], [4.7443, 7.4016, 5.5771], [-3.2932, -3.6942, 3.7322], [-1.6546, -1.8588, 3.7256], [-1.6349, 9.3064, 3.6453], [-8.0423, 3.7211, -1.8623], [-5.0944, 3.6843, -1.8613], [-3.2886, -3.6749, 7.4559], [-1.6457, -1.8458, 7.4652], [-8.1203, 2.0846, 0.0666], [-8.0501, 3.7469, 1.8921], [-5.0932, 3.6952, 1.8784], [-0.1032, 0.0, -0.0137], [-5.0343, -5.3167, 7.3891], [-5.0341, 5.3168, 7.389], [-11.4133, 0.0001, 2.4131], [-8.4669, -0.0001, 1.9045], [-0.1049, 0.0, 3.8033], [1.6349, 1.9047, 3.8105], [-4.9422, 5.497, -3.6454], [-4.7772, 7.4015, -1.8684], [-1.7594, 7.4016, -1.7907], [-0.0164, 0.0, 7.4504], [1.6566, 1.8328, 7.445], [-4.9206, 5.5688, -0.011], [-4.8178, 7.4016, 1.7907], [-1.8, 7.4016, 1.8684], [0.0216, 0.0, 11.1848], [1.6377, 1.88, 11.1803], [-4.9395, 5.5216, 3.7244], [-4.6874, 7.4015, 5.5514], [-1.7411, 7.4019, 5.0428], [3.2931, 3.7073, 3.7237], [-1.6454, -1.8322, 11.1932], [-8.2148, 1.88, 3.7315], [-8.0612, 3.7063, 5.5774], [-5.1043, 3.6546, 5.5637], [3.2886, 3.7072, 7.4559], [4.9328, 5.5449, 7.4526], [-1.6566, 9.2344, 0.0109], [-1.4828, 11.119, 1.8613], [1.4651, 11.0819, 1.8622]]}}}, "along b": {"the hops in one period of r²SCAN's route, each in some orientation and sense": [7, 8, 8, 7, 4, 6, 6], "limiting hop": {"r²SCAN": 7, "PBEsol": 7, "RPBE": 7}, "migration barrier, eV": {"r²SCAN": 1.52, "PBEsol": 1.52, "RPBE": 1.34, "spread": "0.18 eV, or 12% of their mean size"}, "form 1 isn't on this route, whose barrier from its own lowest form is, in eV": {"r²SCAN": 0.41, "PBEsol": 0.47, "RPBE": 0.42}, "each method's limiting saddle over the plain Al interstitial, eV": {"r²SCAN": 1.03, "PBEsol": 1.08, "RPBE": 0.89}, "activation energy, with its formation, eV": {"r²SCAN": 5.59, "PBEsol": 5.46, "RPBE": 4.94, "spread": "0.65 eV, or 12% of their mean size"}, "r²SCAN migration volume": 1.4, "rates": {"r²SCAN unstable mode, i THz": 1.3, "r²SCAN Vineyard prefactor from form 1, in the fixed cell, THz": 43.0, "prefactor with thermal expansion, as used, THz": 85.0, "log10 of the passages over one such saddle each way, per second, over the number of defects in the lowest form": {"100 °C": {"r²SCAN": -6.5, "PBEsol": -6.5, "RPBE": -4.1, "spread": 2.4}, "300 °C": {"r²SCAN": 0.6, "PBEsol": 0.6, "RPBE": 2.2, "spread": 1.6}, "400 °C": {"r²SCAN": 2.6, "PBEsol": 2.6, "RPBE": 3.9, "spread": 1.3}}}, "log10 of the defect's own diffusion coefficient at 300 °C, in cm²/s": {"r²SCAN": -15.2, "PBEsol": -14.9, "RPBE": -13.4}, "limiting saddle, in r²SCAN": {"moving atoms": [{"element": "Ni", "off the straight line": 0.27, "neighbours": {"Al": "1 at 2.07, 1 at 2.13, 1 at 2.19, 1 at 2.61", "Ni": "1 at 2.07"}}, {"element": "Al", "off the straight line": 0.29, "neighbours": {"Ni": "1 at 2.13, 1 at 2.32, 1 at 2.36, 1 at 2.51, 1 at 2.55, 1 at 2.64", "Al": "1 at 2.41, 1 at 2.56, 1 at 2.62, 1 at 2.64"}}], "structure": {"elements, in order": "Al49Ni80", "positions": [[-3.1321, 0.017, -0.045], [3.4369, 5.2077, 9.3105], [-2.8421, 2.3478, 1.5701], [-3.0811, -0.2532, 3.8196], [-3.2748, -2.1205, 5.6126], [-3.3302, 2.0365, 5.5171], [-6.5893, -3.7361, 3.7021], [0.0666, 1.6256, 12.9779], [-6.5551, -1.6388, 5.55], [0.0694, 3.7329, -0.0484], [0.0067, 1.6549, 1.8609], [0.0687, 5.8095, 1.8878], [0.0245, 3.6916, 3.765], [-0.0035, 1.6341, 5.5826], [0.0024, 5.7422, 5.612], [-0.0311, 3.6564, 7.4326], [0.0036, 1.6146, 9.3038], [-6.8635, -1.8384, 1.8526], [-3.3178, -0.0075, 7.4168], [-3.3134, -2.0581, 9.3092], [-3.3456, 2.0315, 9.3024], [3.2449, 7.4147, 3.7388], [3.3026, 5.3345, 5.6003], [-3.2966, 2.0574, -1.8529], [-6.5223, 3.639, -3.7054], [0.035, 9.0094, 5.6533], [-6.5412, 5.736, -1.8428], [-6.5382, 3.681, 0.0341], [-6.6141, 1.7209, 1.9227], [-6.5789, 5.7798, 1.8428], [-9.8574, 0.0064, 0.0061], [-3.2903, 5.327, 9.3223], [-9.8699, 2.0612, 1.8767], [-3.2994, 7.4067, -3.7366], [-3.3288, 5.3458, -1.8959], [-3.2691, 9.4381, -1.8656], [-3.3018, 7.3765, 0.0153], [-3.2701, 5.3168, 1.8566], [-3.2972, 9.4601, 1.8871], [-3.2836, 7.3939, 3.724], [-3.2884, 5.3381, 5.5648], [-9.8544, 2.0529, -1.8588], [-6.7256, 3.8922, 3.7186], [-6.7888, 1.5485, 5.768], [-6.5791, 5.7995, 5.6033], [-0.0099, 11.1016, 0.0209], [0.0326, 8.9977, 1.8649], [-6.585, 5.7641, -5.5947], [-4.985, -0.3429, 1.6845], [-6.6485, -0.0535, 0.0335], [-4.8786, 1.7876, 0.1371], [1.6748, 5.4763, 7.4447], [-1.821, 0.0205, 1.8608], [-6.5706, -0.0324, 3.6535], [-5.4407, 2.1518, 4.1797], [-4.9333, -1.8939, 3.6544], [-4.78, 0.0069, 5.5288], [-1.7526, -0.0345, 5.6599], [-3.3118, 3.6781, -3.7296], [-8.2618, -1.8697, 3.7559], [-1.6627, 1.8317, 11.1692], [-8.038, -3.6838, 5.5547], [-5.0906, -3.7176, 5.5507], [-3.2786, 3.7677, -0.1096], [-1.6199, 5.5617, -0.0244], [-1.487, 1.885, -0.1656], [-1.2776, 3.8721, 1.8529], [1.4704, 3.6998, 1.8741], [-3.3068, 3.6635, 3.7019], [-1.639, 5.5483, 3.7402], [-1.6602, 1.8395, 3.7119], [-1.5088, 3.6701, 5.5747], [1.4974, 3.67, 5.5993], [-3.3161, 3.676, 7.436], [-1.7121, 5.5134, 7.406], [-1.6801, 1.8231, 7.4331], [-1.5393, 3.5938, 9.3037], [1.4728, 3.7042, 9.2942], [0.0098, 7.3611, 0.0197], [-4.9463, 1.8515, 7.4027], [-4.9147, -1.8492, 7.4273], [-4.7356, -0.0059, 9.3067], [-1.8474, 0.0048, 9.3043], [0.0193, 7.3882, 3.7627], [1.6465, 9.2272, 3.7529], [1.6699, 5.5412, 3.764], [1.8321, 7.3827, 5.6611], [4.7956, 7.4168, 5.5254], [-3.2636, -3.7182, 3.7413], [-1.5307, -1.961, 3.7597], [-1.6226, 9.2226, 3.7477], [-8.009, 3.6586, -1.8336], [-5.1054, 3.6797, -1.8418], [-3.2979, -3.7195, 7.4582], [-1.6394, -1.8633, 7.4606], [-8.2118, 1.8457, 0.0183], [-8.0927, 3.7277, 1.8311], [-5.0752, 3.6747, 1.9164], [0.0069, -0.0042, -0.001], [-4.9405, -5.5633, 7.4533], [-4.9173, 5.5792, 7.4879], [-11.3461, 0.0057, 1.866], [-8.404, 0.0173, 1.8743], [0.0018, -0.0028, 3.7314], [1.6459, 1.8424, 3.7311], [-4.9524, 5.5469, -3.7458], [-4.7611, 7.4035, -1.8639], [-1.8722, 7.3293, -1.8575], [0.0138, 0.001, 7.4583], [1.6601, 1.843, 7.4521], [-4.936, 5.5469, 0.0121], [-4.752, 7.3911, 1.8662], [-1.8063, 7.3768, 1.8783], [0.0113, -0.0107, 11.157], [1.6627, 1.845, 11.1604], [-4.9198, 5.5546, 3.7153], [-4.7404, 7.3919, 5.5914], [-1.8194, 7.3937, 5.5856], [3.2971, 3.6927, 3.7336], [-1.7114, -1.7838, 11.1667], [-8.1934, 1.8543, 3.7513], [-8.0641, 3.71, 5.6264], [-5.125, 3.8489, 5.6732], [3.3123, 3.6711, 7.4468], [4.9569, 5.5352, 7.4485], [-1.6933, 9.2171, 0.0791], [-1.4072, 11.0215, 1.8995], [1.469, 11.0937, 1.857], [-4.1816, 1.3127, 2.763]]}}}, "along c": {"the hops in one period of r²SCAN's route, each in some orientation and sense": [7, 8, 5, 5, 8, 7], "limiting hop": {"r²SCAN": 7, "PBEsol": 7, "RPBE": 7}, "energies and rates": "the same as along b", "log10 of the defect's own diffusion coefficient at 300 °C, in cm²/s": {"r²SCAN": -15.0, "PBEsol": -14.8, "RPBE": -13.4}}}, "for reference, copper's vacancy, calculated alike": {"migration barrier, eV": {"r²SCAN": 0.81, "PBEsol": 0.82, "RPBE": 0.69}, "activation energy, with its formation, eV": {"r²SCAN": 1.96, "PBEsol": 2.07, "RPBE": 1.68}}, "doubts": ["Some of these results are doubtful; see the notes after them."], "notes_on_the_results": {"doubts": ["The potential's search left paths untried or unsettled that might be lower."]}, "run_times": ["r²SCAN relaxation of the crystal, and its stresses in each functional, in our DFT code (8 atoms): 132 s on 16 vCPUs (AMD EPYC).", "r²SCAN relaxation in our DFT code (128 atoms): 7 s on one H200.", "r²SCAN single point, with a search for lower electronic states, in our DFT code (128 atoms): 25 s on one H200.", "PBEsol single point, with a search for lower electronic states, in our DFT code (128 atoms): 14 s on one H200.", "RPBE single point, with a search for lower electronic states, in our DFT code (128 atoms): 18 s on one H200.", "r²SCAN vibrations in our DFT code, 2 runs (128 atoms): 17 to 18 s each on one H200.", "search for forms and paths on a learned potential (129 atoms): 15,671 s on 16 vCPUs (Intel Xeon).", "r²SCAN single points on proposed structures in our DFT code, 9 runs (129 atoms): 17 to 25 s each on one H100.", "r²SCAN relaxation in our DFT code, 2 runs (129 atoms): 63 to 120 s each on 16 vCPUs (AMD EPYC, Intel Xeon).", "r²SCAN relaxation in our DFT code, 7 runs (129 atoms): 12 to 19 s each on one H100.", "r²SCAN climbing-image elastic band in our DFT code, 11 runs (129 atoms): 25 to 58 s each on one H100.", "r²SCAN single point, with a search for lower electronic states, in our DFT code, 17 runs (129 atoms): 459 to 1,614 s each on 16 vCPUs (AMD EPYC, Intel Xeon, Intel Xeon 6975P-C, Intel Xeon Platinum 8488C).", "PBEsol single point, with a search for lower electronic states, in our DFT code, 17 runs (129 atoms): 134 to 754 s each on 16 vCPUs (AMD EPYC, AMD EPYC 9755, AMD EPYC 9R45, Intel Xeon, Intel Xeon 6975P-C, Intel Xeon Platinum 8488C).", "RPBE single point, with a search for lower electronic states, in our DFT code, 17 runs (129 atoms): 181 to 685 s each on 16 vCPUs (AMD EPYC, Intel Xeon, Intel Xeon 6975P-C).", "r²SCAN vibrations, for some of the atoms, in our DFT code, 10 runs (129 atoms): 2,902 to 16,311 s each on 16 vCPUs (AMD EPYC, AMD EPYC 9R45, Intel Xeon, Intel Xeon 6975P-C, Intel Xeon Platinum 8488C).", "r²SCAN vibrations, for some of the atoms, in our DFT code, 16 runs (129 atoms): 110 to 142 s each on one H100.", "search for forms and paths on a learned potential (129 atoms): 10,637 s on 32 vCPUs (AMD EPYC)."]}